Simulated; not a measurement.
{"title": "S dissolved in orthorhombic MoN, between its sites and at its vacancies", "series": ["Light impurities in orthorhombic MoN, at Mo vacancies", "Light impurities in orthorhombic MoN, at N vacancies", "Light impurities in orthorhombic MoN, between the sites", "S in conducting nitrides, at vacancies", "S in conducting nitrides, between the sites"], "method": "Plane-wave PAW DFT in VASP 6.6.1, in a neutral periodic cell of the ideal crystal, of fixed size, with no spin–orbit coupling. The supercells have no spin, though PBEsol tested the guest's main structures for a moment. The learned potentials PET-OMat-S 1.0 and PET-MAD-S 1.6 proposed structures and shaped the optimiser's steps, and give none of the values. r²SCAN relaxed them with quicker settings: a coarse 2×2×2 k-mesh, a smearing of 0.2 eV, a cutoff of 400 eV, and softer PAW datasets, some with fewer semicore shells. Those also gave the guest's force constants, by central differences with the host held still. Its final energies are single points at 500 eV, with the recommended or harder datasets, on a 6×6×5 mesh in the coarse mesh's density (Harris's energy), extrapolated from a smearing of 0.1 eV to none. For those each structure was given any symmetry that it had within 0.1 Å, and stretched to those datasets' lattice, which was relaxed at 800 eV. r²SCAN+rVV10, PBEsol and RPBE gave single points at those structures on the coarse mesh, stretched to each one's own lattice (for r²SCAN+rVV10 only to first order, by the pressure), and take r²SCAN's correction for the mesh and its force constants. Each relaxed its own gases and elements.", "search": "Each potential relaxed the guest from starts all over the crystal and within 2.8 Å of each vacancy, and shook the lowest forms. Forms with a neighbour of another element in the vacancy, and the guest at that neighbour's site, were also sought. r²SCAN screened the unlike low ones by single points, and relaxed the likeliest. A lower form can be missed, and the guest meets no other defect or guest. Twenty random cases were searched again, harder and from another seed but with the same potentials. They gave no lower interstitial, and one trap that was 0.04 eV lower. ", "definitions": "A solution energy is that of putting one guest atom in the crystal, in the lowest form found, and is positive where that costs energy. It's static unless it has the zero-point energies, of the guest and the gas alone. At a vacancy the guest may take the empty site or lie beside it, and the removed atom joins its own pure element (body-centred cubic Mo; N₂ gas), so those energies are lower in a crystal that is poor in that element, and the sites are not for one equilibrium. A binding energy is that gained when an interstitial guest meets a vacancy that is already there. A solubility is the guests per host atom in equilibrium with 1 bar of each named gas, for an ideal gas and guests that don't meet. Above about −2 it only says how far the guest's activity must fall for the solution to be dilute, and any compound that the guest forms with the host would cap it. Values at a temperature count the guest's own harmonic vibrations and its equivalent places, but not the host's vibrations, expansion, melting or changes of phase, which can be worth a decade or two. A relaxation volume is the defect's swelling of the crystal at a fixed shape: the rise in the cell's pressure times its volume, over the bulk modulus for an even scaling of the perfect crystal. A free crystal's can differ much where the crystal is anisotropic or its atoms shift under pressure, and a small one even in sign. The strain energy is roughly what the even swelling would release, and hasn't been taken off.", "known_errors": "We found no sound measurement for this sort of guest and host, so these values are unchecked. In tests, a still finer mesh moved solution and binding energies by up to 0.07 eV (6%) in eight cases, harder datasets at 600 eV by up to 0.04 eV (1%) in six, and a self-consistent density moved five solution energies by up to 0.03 eV (1%). Seventeen metals' vacancies were within 3% of a second program's. The fine mesh's own correction can be 0.6 eV (20 to 60%), so the other methods, which borrow it, aren't wholly independent. The cell's size wasn't tested. Relaxation volumes come from the coarse mesh, and were up to 12% off for five interstitials, and probably about 20% for copper's vacancy, though one doubtful test gave 50%.", "doubts": ["Some of these results are doubtful; see the notes after them."], "host": {"name": "orthorhombic MoN", "structure": "MnP type, a distortion of the NiAs stacking, as a model of the hexagonal δ phase, which is unstable at 0 K in r²SCAN", "space_group": "Pnma (62)", "r²SCAN lattice constants, Å": [5.625, 2.857, 5.024], "r²SCAN bulk modulus, under a uniform stretch with no relaxation, GPa": 370, "supercell": "96 sites, about 10 Å or more from their images", "formation energy, eV per atom": {"r²SCAN": -0.5, "r²SCAN+rVV10": -0.58, "PBEsol": -0.61, "RPBE": -0.23}, "r²SCAN mean Bader charges, e": {"Mo": 1.46, "N": -1.46}}, "forms": {"as an interstitial": {"solution energy, eV": {"from S₂ gas": {"static": {"r²SCAN": 3.44, "r²SCAN+rVV10": 3.37, "PBEsol": 3.39, "RPBE": 3.55}, "with zero-point energies": {"r²SCAN": 3.5, "r²SCAN+rVV10": 3.42, "PBEsol": 3.44, "RPBE": 3.61}}, "from H₂S, leaving H₂": {"static": {"r²SCAN": 4.26, "r²SCAN+rVV10": 4.18, "PBEsol": 4.35, "RPBE": 4.32}, "with zero-point energies": {"r²SCAN": 4.21, "r²SCAN+rVV10": 4.13, "PBEsol": 4.3, "RPBE": 4.27}}}, "agreement": "r²SCAN, r²SCAN+rVV10, PBEsol and RPBE put the static solution energy from S₂ gas from 3.37 to 3.55 eV, a spread of 5% of r²SCAN's value.", "log₁₀ of the solubility in this form": {"under S₂": {"100 °C": {"r²SCAN": -52.2, "r²SCAN+rVV10": -51.2, "PBEsol": -51.6, "RPBE": -53.8}, "400 °C": {"r²SCAN": -31.1, "r²SCAN+rVV10": -30.6, "PBEsol": -31.0, "RPBE": -32.2}, "800 °C": {"r²SCAN": -21.3, "r²SCAN+rVV10": -21.0, "PBEsol": -21.3, "RPBE": -22.1}}, "under H₂S and H₂": {"100 °C": {"r²SCAN": -60.1, "r²SCAN+rVV10": -59.1, "PBEsol": -61.5, "RPBE": -61.2}, "400 °C": {"r²SCAN": -34.5, "r²SCAN+rVV10": -34.0, "PBEsol": -35.4, "RPBE": -35.2}, "800 °C": {"r²SCAN": -22.4, "r²SCAN+rVV10": -22.1, "PBEsol": -23.2, "RPBE": -23.0}}}, "r²SCAN's lowest form": {"form": "The guest is on a site of N, 0.03 Å from its centre. Site with no atom of its own within 0.7 Å: N (3.4 Å from the guest). An atom of N (2.7 Å from the guest) lies off the sites, or shares one. An atom of N (3.9 Å from the guest) lies off the sites, or shares one.", "guest's nearest atoms' distances, Å": {"Mo": [2.33, 2.35, 2.35, 2.36, 2.39, 2.39], "N": [2.74, 2.86, 2.89, 2.91, 2.97, 2.98, 2.99]}, "guest's Bader charge, e": -1.05, "guest's Bader volume, Å³": 13.9, "quanta of the guest's vibrations, meV": [50, 54, 56], "relaxation volume, Å³": 18.9, "strain energy of the fixed cell, eV": 0.43, "atoms around the guest (x y z from it, Å)": "Mo -1.37 -1.60 -1.00; Mo -1.41 1.57 -1.02; Mo -1.37 0.07 1.92; Mo 1.55 -1.59 -0.79; Mo 1.44 1.59 -1.05; Mo 1.50 -0.22 1.85; N 2.22 1.38 0.81; N -0.02 2.86 0.03; N -0.02 -2.89 0.06; N 0.15 -1.46 -2.50; N 0.05 -1.48 2.57; N 0.16 1.43 2.61; N 0.02 1.45 -2.62; N -2.65 1.43 0.81; N -2.66 -1.45 0.88; N 2.81 0.01 -1.67; N -2.80 -0.04 -1.70; N 2.98 -1.41 0.82; Mo -1.35 -0.08 -3.22"}, "other low forms": [{"static energy over that form, eV": {"r²SCAN": 0.03, "r²SCAN+rVV10": 0.05, "PBEsol": 0.36, "RPBE": 0.21}, "in r²SCAN": {"form": "The guest is on a site of N, 0.06 Å from its centre. Site with no atom of its own within 0.7 Å: N (2.9 Å from the guest). An atom of N (2.9 Å from the guest) lies off the sites, or shares one. An atom of N (3.0 Å from the guest) lies off the sites, or shares one.", "guest's nearest atoms' distances, Å": {"Mo": [2.3, 2.33, 2.34, 2.36, 2.37, 2.38], "N": [2.84, 2.87, 2.9, 2.92, 2.92, 2.99]}, "guest's Bader charge, e": -1.05, "guest's Bader volume, Å³": 13.7, "quanta of the guest's vibrations, meV": [49, 56, 58], "relaxation volume, Å³": 19.9, "strain energy of the fixed cell, eV": 0.47, "atoms around the guest (x y z from it, Å)": "Mo 1.71 -0.15 1.54; Mo -1.33 1.58 -1.07; Mo -1.34 -1.60 -1.06; Mo 1.60 1.56 -0.77; Mo 1.60 -1.55 -0.80; Mo -1.44 -0.13 1.90; N 0.02 -2.84 0.00; N 0.07 2.87 0.00; N 0.22 -1.35 2.56; N -0.43 1.48 2.48; N 0.22 -1.48 -2.51; N 0.19 1.48 -2.58; N 0.91 1.46 2.49; N -2.60 1.46 0.78; N -2.67 -1.45 0.77; N -2.73 -0.01 -1.73; N 2.86 -0.02 -1.74; N 3.06 1.44 0.75; Mo -1.27 -0.05 -3.25"}}, {"static energy over that form, eV": {"r²SCAN": 0.07, "r²SCAN+rVV10": 0.11, "PBEsol": 0.42, "RPBE": 0.26}, "in r²SCAN": {"form": "The guest is on a site of N, 0.08 Å from its centre. Site with no atom of its own within 0.7 Å: N (2.8 Å from the guest). An atom of N (2.9 Å from the guest) lies off the sites, or shares one. An atom of N (2.9 Å from the guest) lies off the sites, or shares one.", "guest's nearest atoms' distances, Å": {"Mo": [2.33, 2.34, 2.34, 2.35, 2.36, 2.36], "N": [2.81, 2.86, 2.9, 2.92, 2.94, 2.96, 2.97]}, "guest's Bader charge, e": -1.05, "guest's Bader volume, Å³": 13.7, "quanta of the guest's vibrations, meV": [52, 54, 57], "relaxation volume, Å³": 20.1, "strain energy of the fixed cell, eV": 0.48, "atoms around the guest (x y z from it, Å)": "Mo 1.33 -1.64 -0.99; Mo -1.61 0.01 1.69; Mo -1.70 1.49 -0.59; Mo 1.29 -0.01 1.97; Mo 1.47 1.66 -0.82; Mo -1.60 -1.59 -0.70; N -0.08 2.81 0.07; N 0.44 1.34 -2.49; N -0.23 -1.51 -2.46; N -0.02 -2.91 0.08; N -0.90 1.36 -2.45; N -0.20 -1.49 2.54; N -0.22 1.40 2.61; N 2.58 -1.51 0.87; N 2.69 1.35 0.98; N 2.75 -0.03 -1.68; N -2.90 -0.08 -1.62; N -3.03 -1.49 0.87"}}]}, "at the Mo vacancy": {"lone vacancy's formation energy, eV": {"r²SCAN": 0.98, "r²SCAN+rVV10": 1.16, "PBEsol": 1.38, "RPBE": 0.69}, "solution energy, with the making of the vacancy, eV": {"from S₂ gas": {"static": {"r²SCAN": 2.99, "r²SCAN+rVV10": 3.06, "PBEsol": 3.38, "RPBE": 2.99}, "with zero-point energies": {"r²SCAN": 3.04, "r²SCAN+rVV10": 3.11, "PBEsol": 3.44, "RPBE": 3.04}}, "from H₂S, leaving H₂": {"static": {"r²SCAN": 3.81, "r²SCAN+rVV10": 3.88, "PBEsol": 4.35, "RPBE": 3.76}, "with zero-point energies": {"r²SCAN": 3.75, "r²SCAN+rVV10": 3.81, "PBEsol": 4.29, "RPBE": 3.7}}}, "binding energy, eV": {"static": {"r²SCAN": 1.43, "r²SCAN+rVV10": 1.47, "PBEsol": 1.38, "RPBE": 1.25}, "with zero-point energies": {"r²SCAN": 1.44, "r²SCAN+rVV10": 1.47, "PBEsol": 1.39, "RPBE": 1.26}}, "agreement": "r²SCAN, r²SCAN+rVV10, PBEsol and RPBE put the static binding energy from 1.25 to 1.47 eV, a spread of 15% of r²SCAN's value.", "log₁₀ of the vacancies per host atom that would trap half of the guests": {"100 °C": {"r²SCAN": -19.6, "r²SCAN+rVV10": -20.2, "PBEsol": -19.1, "RPBE": -17.3}, "400 °C": {"r²SCAN": -10.9, "r²SCAN+rVV10": -11.2, "PBEsol": -10.8, "RPBE": -9.8}, "800 °C": {"r²SCAN": -6.8, "r²SCAN+rVV10": -7.0, "PBEsol": -6.9, "RPBE": -6.2}}, "in r²SCAN": {"form": "The guest is on a site of N, 0.25 Å from its centre. Sites with no atom of their own within 0.7 Å: Mo (1.9 Å from the guest), N (2.7 Å from the guest). An atom of N (2.8 Å from the guest) lies off the sites, or shares one. An atom of N (2.8 Å from the guest) lies off the sites, or shares one.", "guest's nearest atoms' distances, Å": {"Mo": [2.3, 2.32, 2.35, 2.41, 2.45], "N": [2.74, 2.77, 2.81, 2.89]}, "guest's Bader charge, e": -0.87, "guest's Bader volume, Å³": 15.1, "quanta of the guest's vibrations, meV": [37, 51, 60], "relaxation volume, Å³": 12.2, "strain energy of the fixed cell, eV": 0.18, "atoms around the guest (x y z from it, Å)": "Mo 1.74 -1.40 0.51; Mo -1.24 1.73 0.91; Mo -1.20 0.10 -2.01; Mo 1.67 0.14 -1.73; Mo 1.66 1.70 0.61; N 0.19 -2.72 -0.16; N -0.44 -1.25 2.43; N 0.88 -1.26 2.35; N 0.31 1.62 2.37; N 0.32 -1.28 -2.68; N 0.12 3.04 -0.15; N -2.59 -1.25 -1.02; N 0.28 1.60 -2.60; N -2.49 1.62 -0.95; N -2.72 0.24 1.63; N 3.01 0.20 1.52; Mo -1.18 -2.61 -1.87; Mo -1.27 0.35 3.17"}}, "at the N vacancy": {"lone vacancy's formation energy, eV": {"r²SCAN": 2.12, "r²SCAN+rVV10": 2.32, "PBEsol": 2.32, "RPBE": 1.45}, "solution energy, with the making of the vacancy, eV": {"from S₂ gas": {"static": {"r²SCAN": 1.23, "r²SCAN+rVV10": 1.24, "PBEsol": 1.58, "RPBE": 1.25}, "with zero-point energies": {"r²SCAN": 1.29, "r²SCAN+rVV10": 1.3, "PBEsol": 1.64, "RPBE": 1.31}}, "from H₂S, leaving H₂": {"static": {"r²SCAN": 2.05, "r²SCAN+rVV10": 2.05, "PBEsol": 2.55, "RPBE": 2.02}, "with zero-point energies": {"r²SCAN": 2.0, "r²SCAN+rVV10": 2.0, "PBEsol": 2.5, "RPBE": 1.97}}}, "binding energy, eV": {"static": {"r²SCAN": 4.33, "r²SCAN+rVV10": 4.45, "PBEsol": 4.12, "RPBE": 3.75}, "with zero-point energies": {"r²SCAN": 4.33, "r²SCAN+rVV10": 4.45, "PBEsol": 4.12, "RPBE": 3.75}}, "agreement": "r²SCAN, r²SCAN+rVV10, PBEsol and RPBE put the static binding energy from 3.75 to 4.45 eV, a spread of 16% of r²SCAN's value.", "log₁₀ of the vacancies per host atom that would trap half of the guests": {"100 °C": {"r²SCAN": -58.3, "r²SCAN+rVV10": -60.0, "PBEsol": -55.6, "RPBE": -50.6}, "400 °C": {"r²SCAN": -32.1, "r²SCAN+rVV10": -33.1, "PBEsol": -30.8, "RPBE": -28.0}, "800 °C": {"r²SCAN": -20.0, "r²SCAN+rVV10": -20.6, "PBEsol": -19.3, "RPBE": -17.5}}, "in r²SCAN": {"form": "The guest is on a site of N, 0.06 Å from its centre.", "guest's nearest atoms' distances, Å": {"Mo": [2.31, 2.31, 2.32, 2.34, 2.35, 2.36], "N": [2.85, 2.9, 2.91, 2.93, 2.93, 2.97]}, "guest's Bader charge, e": -1.06, "guest's Bader volume, Å³": 13.5, "quanta of the guest's vibrations, meV": [51, 57, 58], "relaxation volume, Å³": 9.8, "strain energy of the fixed cell, eV": 0.11, "atoms around the guest (x y z from it, Å)": "Mo 1.63 -0.05 1.64; Mo -1.32 -1.60 -1.02; Mo -1.32 1.60 -1.03; Mo -1.29 -0.03 1.96; Mo 1.61 1.56 -0.71; Mo 1.61 -1.55 -0.74; N 0.05 -2.85 0.05; N 0.05 2.90 0.05; N 0.25 -1.47 -2.50; N 0.22 1.45 2.54; N 0.19 1.48 -2.52; N 0.23 -1.42 2.60; N -2.56 1.46 0.85; N -2.62 -1.43 0.86; N -2.73 -0.02 -1.70; N 2.85 0.01 -1.68; Mo -1.25 -0.05 -3.20; N 3.04 1.44 0.84"}}}, "notes_on_the_results": {"doubts": ["The fixed cell holds 0.43 eV of strain with the lowest interstitial, and in a larger one its energy would probably be lower by half of that or more."]}, "run_times": ["a perfect crystal, relaxed in r²SCAN in VASP, 3 runs (1 to 8 atoms): 80 to 1,858 s each on 32 vCPUs (AMD EPYC).", "a perfect crystal, relaxed in PBEsol in VASP, 2 runs (1 to 8 atoms): 40 to 996 s each on 32 vCPUs (AMD EPYC).", "a perfect crystal, relaxed in RPBE in VASP, 2 runs (1 to 8 atoms): 49 to 1,323 s each on 32 vCPUs (AMD EPYC).", "a perfect crystal, relaxed in r²SCAN+rVV10 in VASP, 2 runs (1 to 8 atoms): 50 to 1,572 s each on 32 vCPUs (AMD EPYC).", "a reference gas, relaxed in r²SCAN in VASP, with its vibrations, 4 runs (2 to 3 atoms): 197 to 384 s each on 16 vCPUs (AMD EPYC).", "a reference gas, relaxed in PBEsol in VASP, with its vibrations, 4 runs (2 to 3 atoms): 131 to 232 s each on 16 vCPUs (AMD EPYC).", "a reference gas, relaxed in RPBE in VASP, with its vibrations, 4 runs (2 to 3 atoms): 90 to 222 s each on 16 vCPUs (AMD EPYC, Intel Xeon).", "a reference gas, relaxed in r²SCAN+rVV10 in VASP, with its vibrations, 4 runs (2 to 3 atoms): 550 to 1,448 s each on 16 vCPUs (AMD EPYC, Intel Xeon).", "single points in r²SCAN and r²SCAN+rVV10 in VASP, with Bader charges by critic2, and r²SCAN's levels on the fine mesh, 10 runs (95 to 97 atoms): 2,908 to 7,389 s each on 32 vCPUs (AMD EPYC, Intel Xeon).", "a PBEsol single point in VASP, on the coarse mesh, 10 runs (95 to 97 atoms): 409 to 691 s each on 16 vCPUs (AMD EPYC, Intel Xeon).", "a RPBE single point in VASP, on the coarse mesh, 10 runs (95 to 97 atoms): 491 to 2,501 s each on 16 vCPUs (AMD EPYC, Intel Xeon).", "a search for forms and paths with the learned potential PET-OMat-S 1.0, which only proposes structures (97 atoms): 3,119 s on 8 vCPUs (AMD EPYC).", "a search for forms and paths with the learned potential PET-MAD-S 1.6, which only proposes structures (97 atoms): 4,288 s on 8 vCPUs (Intel Xeon).", "the choice of the next runs, with any further paths from the learned potential PET-OMat-S 1.0, 25 runs: 4 to 279 s each on 4 vCPUs (AMD EPYC, Intel Xeon).", "a r²SCAN single point in VASP, to screen a proposed structure, 174 runs (95 to 97 atoms): 324 to 3,237 s each on 16 vCPUs (AMD EPYC, Intel Xeon).", "a r²SCAN relaxation in VASP, with the guest's force constants, 16 runs (96 to 97 atoms): 1,327 to 3,826 s each on 32 vCPUs (AMD EPYC, Intel Xeon).", "a r²SCAN search for a saddle in VASP, with the guest's force constants and a descent to its ends, 14 runs (97 atoms): 1,260 to 9,516 s each on 32 vCPUs (AMD EPYC, Intel Xeon).", "a r²SCAN search for a saddle in VASP, from an elastic band, with the guest's force constants and a descent to its ends, 4 runs (97 atoms): 4,622 to 5,930 s each on 32 vCPUs (AMD EPYC, Intel Xeon).", "PBEsol single points in VASP, with and without spin, 4 runs (96 to 97 atoms): 1,174 to 1,773 s each on 16 vCPUs (AMD EPYC, Intel Xeon).", "a search for single sites' forms with the learned potential PET-MAD-S 1.6, which only proposes structures, 2 runs (95 atoms): 466 to 624 s each on 4 vCPUs (AMD EPYC).", "a search for single sites' forms with the learned potential PET-OMat-S 1.0, which only proposes structures, 2 runs (95 atoms): 341 to 469 s each on 4 vCPUs (AMD EPYC).", "a r²SCAN relaxation in VASP, 2 runs (95 atoms): 708 to 2,283 s each on 32 vCPUs (Intel Xeon).", "a search for the guest's forms at a vacancy with the learned potential PET-OMat-S 1.0, which only proposes structures, 4 runs (96 atoms): 179 to 342 s each on 8 vCPUs (AMD EPYC).", "a search for the guest's forms at a vacancy with the learned potential PET-MAD-S 1.6, which only proposes structures, 2 runs (96 atoms): 145 to 319 s each on 8 vCPUs (AMD EPYC, Intel Xeon)."]}